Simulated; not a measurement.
{"material": "amorphous Y₄₄Si₃₆Al₁₄Ti₆ oxynitride with 16% N", "family": "silicate, aluminate and oxynitride glasses", "design": {"Al": 14, "Mg": 0, "Sr": 0, "La": 0, "Y": 44, "Sc": 0, "Ta": 0, "Ti": 6, "nitrogen": 16}, "nominal_atomic_percent": {"Y": 17.03, "Si": 13.94, "Al": 5.42, "Ti": 2.32, "O": 51.48, "N": 9.81}, "method": "One small cell of this glass, which a learned potential quenched from the melt. r²SCAN in the DFT code relaxed the atoms without spin, in a cell whose volume the potential had set, and HSE06 was run on the result. A gap lies between a cell's highest filled and lowest empty levels at Γ, so tail and defect states count. The formation energy is from the elements' crystals and O₂ and N₂ molecules, with no correction. The quench is many orders of magnitude faster than any real melt's, and the glass has no hydrogen or pores, so a deposited film may be denser or lighter. This composition may crystallise, unmix or lose nitrogen when it is really melted.", "check_against_measurements": "None of these values has been checked against measurements.", "atoms_in_the_cell": {"Al": 4, "N": 8, "O": 43, "Si": 12, "Ti": 2, "Y": 14}, "shows_crystalline_order": false, "formation_energy_ev_per_atom": -3.043, "r2scan_gap_ev": 2.989, "hse06_gap_ev": 4.104, "relaxation": {"converged": true, "steps": 8, "energy_change_ev": -0.138, "largest_force_left_ev_per_angstrom": 0.056}, "structure_from_the_learned_potential": {"cubic_cell_side_angstrom": 10.296, "positions_angstrom": {"Al": [[6.643, 3.245, 4.382], [5.365, 8.487, 5.521], [6.691, 0.199, 3.649], [2.982, 8.126, 7.923]], "N": [[6.625, 7.183, 5.335], [7.24, 7.815, 8.902], [8.841, 2.578, 9.196], [4.74, 8.368, 7.335], [9.334, 7.197, 4.282], [5.377, 5.788, 9.038], [9.065, 9.954, 8.645], [3.123, 4.531, 0.014]], "O": [[7.408, 8.973, 2.931], [9.557, 4.616, 1.43], [6.518, 3.108, 0.303], [7.472, 4.468, 3.36], [3.221, 10.037, 4.375], [7.842, 0.729, 0.651], [6.58, 3.527, 7.884], [6.057, 10.098, 5.278], [10.014, 1.397, 6.408], [4.016, 5.468, 2.51], [3.292, 5.08, 7.557], [0.527, 10.07, 3.738], [9.734, 8.558, 1.655], [7.251, 2.368, 5.803], [1.947, 7.209, 6.844], [5.137, 10.222, 2.533], [7.922, 5.119, 9.464], [4.553, 8.025, 3.872], [6.339, 0.174, 7.953], [1.884, 4.098, 2.505], [0.264, 0.668, 0.163], [9.888, 7.324, 9.293], [0.577, 4.91, 7.588], [8.507, 0.31, 4.364], [9.93, 1.959, 2.607], [2.729, 9.265, 1.923], [9.796, 3.411, 4.713], [6.759, 6.707, 1.053], [4.283, 2.181, 9.074], [1.845, 1.95, 4.297], [1.852, 5.09, 5.254], [1.545, 6.302, 1.279], [8.252, 5.551, 6.409], [8.831, 8.17, 6.762], [2.077, 9.354, 8.787], [2.845, 0.997, 6.718], [3.274, 1.98, 1.065], [4.282, 2.131, 5.001], [5.398, 4.479, 4.928], [2.938, 7.011, 9.356], [1.633, 2.667, 9.247], [6.613, 1.941, 3.131], [5.477, 9.385, 10.074]], "Si": [[3.063, 2.839, 9.951], [8.887, 8.271, 8.42], [1.841, 5.604, 6.8], [8.291, 7.009, 5.623], [2.702, 5.175, 1.57], [7.38, 3.503, 9.287], [6.753, 6.316, 9.763], [2.99, 1.126, 5.132], [5.84, 8.982, 8.524], [3.739, 5.607, 9.118], [3.892, 9.306, 3.075], [9.048, 0.932, 9.817]], "Ti": [[10.108, 1.529, 4.423], [9.362, 8.897, 3.437]], "Y": [[8.192, 2.982, 1.829], [0.107, 5.05, 9.85], [8.054, 0.254, 6.507], [5.366, 1.166, 0.631], [7.647, 8.788, 0.838], [1.135, 0.856, 8.146], [6.055, 6.259, 3.22], [1.331, 8.308, 0.338], [3.315, 3.971, 4.174], [10.247, 5.157, 3.418], [1.481, 1.029, 1.997], [5.961, 5.548, 6.822], [5.193, 1.842, 7.072], [9.116, 3.572, 6.754]]}}, "structure_relaxed_by_dft": {"cubic_cell_side_angstrom": 10.296, "positions_angstrom": {"Al": [[6.669, 3.254, 4.416], [5.37, 8.502, 5.507], [6.707, 0.207, 3.661], [2.972, 8.143, 7.909]], "N": [[6.633, 7.192, 5.323], [7.239, 7.79, 8.885], [8.739, 2.523, 9.09], [4.737, 8.33, 7.319], [9.334, 7.178, 4.266], [5.354, 5.814, 9.101], [9.078, 9.923, 8.657], [3.078, 4.525, 10.292]], "O": [[7.463, 9.004, 2.936], [9.575, 4.585, 1.409], [6.486, 3.075, 0.281], [7.516, 4.458, 3.367], [3.246, 10.062, 4.362], [7.814, 0.722, 0.637], [6.455, 3.567, 7.881], [6.078, 10.107, 5.291], [10.023, 1.41, 6.426], [4.021, 5.452, 2.484], [3.326, 5.128, 7.541], [0.559, 10.096, 3.79], [9.794, 8.652, 1.676], [7.254, 2.371, 5.851], [1.94, 7.244, 6.819], [5.161, 10.227, 2.533], [7.901, 5.083, 9.449], [4.56, 8.032, 3.862], [6.333, 0.141, 7.977], [1.875, 4.096, 2.501], [0.221, 0.765, 0.146], [9.896, 7.314, 9.315], [0.614, 4.935, 7.6], [8.547, 0.289, 4.405], [9.892, 1.949, 2.646], [2.753, 9.261, 1.912], [9.792, 3.412, 4.737], [6.84, 6.689, 1.069], [4.256, 2.156, 9.071], [1.854, 1.981, 4.312], [1.86, 5.116, 5.252], [1.545, 6.295, 1.274], [8.245, 5.55, 6.403], [8.841, 8.172, 6.75], [2.09, 9.367, 8.811], [2.854, 0.957, 6.712], [3.23, 1.957, 1.042], [4.287, 2.156, 5.028], [5.413, 4.514, 4.903], [2.895, 7.008, 9.336], [1.617, 2.677, 9.207], [6.663, 1.946, 3.174], [5.444, 9.322, 10.067]], "Si": [[3.036, 2.821, 9.937], [8.887, 8.243, 8.413], [1.851, 5.64, 6.787], [8.298, 7.005, 5.613], [2.696, 5.158, 1.567], [7.309, 3.491, 9.25], [6.759, 6.306, 9.781], [3.0, 1.147, 5.125], [5.83, 8.94, 8.524], [3.724, 5.618, 9.125], [3.904, 9.316, 3.071], [8.998, 0.933, 9.789]], "Ti": [[10.103, 1.504, 4.438], [9.39, 8.911, 3.457]], "Y": [[8.166, 2.976, 1.808], [0.16, 5.081, 9.867], [8.075, 0.28, 6.554], [5.339, 1.116, 0.58], [7.706, 8.774, 0.845], [1.127, 0.846, 8.135], [6.085, 6.234, 3.231], [1.383, 8.294, 0.34], [3.306, 3.983, 4.179], [10.214, 5.121, 3.423], [1.426, 1.018, 2.008], [5.924, 5.602, 6.836], [5.186, 1.809, 7.071], [9.166, 3.587, 6.77]]}}, "run_times": ["a learned potential's quench at 7 K/ps in LAMMPS, 4 melts to a run, 4 runs (398 to 400 atoms): 3,611 to 6,013 s each on 4 vCPUs (AMD EPYC).", "a learned potential's quench of 6 small cells in LAMMPS (80 atoms): 284 s on 4 vCPUs (AMD EPYC).", "r²SCAN relaxation, 6 runs (80 to 83 atoms): 37 to 61 s each on 16 vCPUs (AMD EPYC, Intel Xeon).", "r²SCAN single point, 6 runs (80 to 83 atoms): 6 to 15 s each on 16 vCPUs (AMD EPYC, Intel Xeon).", "HSE06 single point, 6 runs (80 to 83 atoms): 16 to 24 s each on 16 vCPUs (AMD EPYC, Intel Xeon)."]}